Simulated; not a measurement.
{"formula": "AgOsOCl4", "space_group": "P-1", "property": "orbital make-up of the electronic states", "method": {"name": "r²SCAN+rVV10, with Löwdin's projections of the states", "program": "our DFT code", "known_error": "In our tests on 61 crystals, our DFT code and VASP agreed within 0.05 eV on a centre and 1 point on a share nine times in ten, but another choice of orbitals often changes a share by 10 to 60% of itself, and typically moves a centre by 0.1 eV, or by 0.3 for an early metal's d and 0.7 for a metal's p."}, "notes": ["Our DFT code projects the states on free atoms' orbitals, made orthogonal by Löwdin's method, and our own script averages over energy, so counts and shares are approximate.", "A shell's centre is the mean energy of the middle 80% of its filled states, over all its element's atoms, and its marks are the means around their 10% and 90% points. Its count includes its share of the bonds, so a formally empty shell has one too.", "What a shell has below the lowest energy that is counted, as in the 2s bands of N, O and F, is left out, so its count can be short.", "Energies are from the Fermi level, and states are counted down to −12 eV. A shell may have gaps between its marks, so its centre is a mean and needn't be a level. Weight in a distant band can pull a mark far out, and the centre too.", "Densities of states are of both spins, and are converged to about 5%, except beside narrow peaks and in dips. Those at the Fermi level are averaged over about 0.1 eV, so beside a steep edge they take in its tail.", "The rest of the states lies in shells that aren't named, such as most elements' outer s, or in no orbital, as between the atoms. Most metals' empty p shells aren't projected on, so their neighbours' counts and shares take in part of that weight.", "These states are calculated without spin–orbit coupling, which would split Os 5d.", "The remaining notes are on the crystal's structure and ground state.", "Without a U, r²SCAN+rVV10 can turn an insulating oxide or halide with moments into a metal.", "r²SCAN+rVV10 can give a metal moments that are too large, or that the real one lacks, and can choose the wrong order."], "caution": "The crystal's structure or ground state is in some doubt; see the notes after the results.", "structure": {"cell": {"a": 6.696, "b": 7.177, "c": 7.275, "alpha": 70.16, "beta": 82.73, "gamma": 68.55}, "sites": [["Ag", "2i", 0.4358, 0.1853, 0.1957], ["Os", "1a", 0, 0, 0], ["Os", "1b", 0, 0, 0.5], ["O", "2i", 0.0015, 0.9959, 0.2504], ["Cl", "2i", 0.0757, 0.3125, 0.3771], ["Cl", "2i", 0.2467, 0.1814, 0.9061], ["Cl", "2i", 0.2921, 0.6796, 0.0664], ["Cl", "2i", 0.3723, 0.8064, 0.5192]], "relaxed_in": "r²SCAN+rVV10", "starting_structure": "a guess, made by putting other elements into another crystal's structure, and relaxing or resizing it with learned potentials"}, "values": {"filled_shells": {"Ag 4d": {"electrons_per_atom": 9.8, "centre_eV": -2.57, "lower_mark_eV": -4.1, "upper_mark_eV": -1.2}, "Os 5d": {"electrons_per_atom": 5.8, "centre_eV": -3.88, "lower_mark_eV": -7.3, "upper_mark_eV": -0.3}, "O 2p": {"electrons_per_atom": 4.7, "centre_eV": -5.83, "lower_mark_eV": -8.9, "upper_mark_eV": -2.4}, "Cl 3p": {"electrons_per_atom": 5.4, "centre_eV": -3.13, "lower_mark_eV": -5.5, "upper_mark_eV": -1.0}}, "states_at_the_fermi_level_per_eV_per_atom": 0.5, "mean_states_per_eV_per_atom_in_ranges_from_the_fermi_level": {"−1.5 to 0 eV": 0.68, "−0.3 to 0 eV": 0.62, "0 to 0.3 eV": 0.4, "0 to 1.5 eV": 0.2}, "shares_at_the_fermi_level_percent": {"Os 5d": 40, "Cl 3p": 39, "Ag 4d": 13, "O 2p": 6, "the rest": 2}, "states_at_the_fermi_level_per_eV_per_atom_of_its_element": {"Ag 4d": 0.44, "Os 5d": 1.4, "O 2p": 0.22, "Cl 3p": 0.34}}, "ground_state": {"method": "r²SCAN+rVV10", "program": "our DFT code", "energy_above_hull_meV_per_atom": 0, "magnetic_order": "ferromagnetic", "kind_of_order_is_decided_in_this_method": false}, "notes_on_the_results": {"notes": ["Within 1.5 eV of the Fermi level the density of states, per eV and atom and averaged over about 0.1 eV, is highest (0.95) at −1.35 eV. Within 1.5 eV of the Fermi level it is lowest (0.13) at +0.55 eV.", "The remaining notes are on the crystal's structure and ground state.", "The crystal's relaxation began in space group Cm with 7 atoms in the primitive cell, and didn't keep that symmetry.", "The magnetic order is undecided, since the runs disagree on how the lowest states rank."]}, "run_times": {"this_property": ["Our DFT code, r²SCAN+rVV10 single point with density of states, 2 runs (14 atoms, 1,210-point k-mesh for the density of states, spin-polarised): 6.6 min (180 k-points) and 10 min (648 k-points) on 16 vCPUs (Intel Xeon)."]}}